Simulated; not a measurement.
{"series": "Interstitial O at the 1/2⟨111⟩ 71° mixed dislocation in bcc elements", "what_changes": "the host", "about": "These values are gathered from the members' own records, and the series may have further members that aren't given here. A pair of members is compared in the methods that have both. The methods disagree on it if two put it in opposite orders, each by more than any stated margin, and it's otherwise too close to tell if one is within that margin. Signs are counted likewise. A percentage is null where the mean size is within the margin. Agreement between methods doesn't show that they're right.", "quantities": [{"quantity": "the binding energy at the best place found, in eV (positive for attraction)", "methods_and_checks": ["Plane-wave PAW DFT, on periodic arrays of dislocations 1 to 4 nm apart. PBEsol relaxed the structures, or RPBE those of Fe, Co and Ni, and the other methods are single points. This kind of calculation narrowly missed its check against measurements. r²SCAN gave 9 of 13 bindings within a factor of 1.5 (median error 18%), while H in Al, N in Fe, O in Ta and Ag in Al were 36 to 70% too weak. Differences between like cases had 13 of 16 signs right, but a median error of 53%, where 50% was allowed. That covers only the hosts Al, Fe, Ni, Cu, Ag, Ta and W."], "members": [{"member": "Nb", "PBEsol": 0.2, "r²SCAN": 0.13, "RPBE": 0.18}, {"member": "Mo", "PBEsol": 2.21, "r²SCAN": 2.22, "RPBE": 2.11}, {"member": "Ta", "PBEsol": 0.27, "r²SCAN": 0.21, "RPBE": 0.24}, {"member": "W", "PBEsol": 2.78, "r²SCAN": 2.86, "RPBE": 2.67}], "agreement": {"margin": 0.03, "all methods": {"on_each_member's_sign": {"agree": 4, "disagree": 0}, "on_each_pair's_order": {"agree": 6, "disagree": 0}}, "r²SCAN against PBEsol": {"on_each_member's_sign": {"agree": 4, "disagree": 0}, "on_each_pair's_order": {"agree": 6, "disagree": 0}, "mean_difference": -0.01, "mean_absolute_difference_as_percent_of_the_mean_size": 4.0, "mean_absolute_difference_in_changes_between_members_as_percent_of_their_mean_size": 5.4}, "RPBE against PBEsol": {"on_each_member's_sign": {"agree": 4, "disagree": 0}, "on_each_pair's_order": {"agree": 6, "disagree": 0}, "mean_difference": -0.065, "mean_absolute_difference_as_percent_of_the_mean_size": 4.8, "mean_absolute_difference_in_changes_between_members_as_percent_of_their_mean_size": 3.5}}}]}